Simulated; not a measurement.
{"material": "P6₃/mmc PtSn(10-10) on P-3m1 La₂O₃(0001)", "family": "metals on semiconductors and insulators", "design": {"substrate": "La2O3", "film": "PtSn", "fit": 1}, "method": "One abrupt interface between two stoichiometric slabs in vacuum, at 0 K, with the film strained to the substrate. Indices are on the axes of each space group's standard setting. Each crystal was relaxed beforehand in r²SCAN+rVV10 in VASP. The learned potential PET-MAD ranked its faces and endings, and with D3 chose the arrangement, and but for magnetic metals and some other magnets set the film's thinning and inner displacements and each slab's far face, which DFT holds as they are. r²SCAN+rVV10 in our DFT code (PAW, 480 eV, dipole correction) relaxed up to 6 Å on each side of the interface, and the same atoms of each slab alone, for up to three pairs of endings. The values are those of the pair with the highest work of separation less the cost of its two cuts, which is the potential's less what the bare slabs gain in DFT. Band edges are those of the unstrained bulk crystals in HSE06, plus any spin–orbit shift from r²SCAN in VASP, lined up by the atoms' potentials in each slab's middle, and followed to the interface along any field there.", "check_against_measurements": {"summary": "The barriers were compared with published measurements on 249 pairs, whatever face was measured and with a pair's two barriers related by its measured gap, and were 0.45 eV off for electrons and 0.53 for holes (root mean square), with the largest misses on wide gaps. Their differences between two substrates under one metal beat predicting none, though for electrons only narrowly without the gaps of over 5 eV, but those between two metals on one substrate didn't: they were 0.44 eV off against 0.38, though 70% of those measured at 0.2 eV or more had the right sign. The works were compared with those of 62 pairs, mostly from liquid drops on ceramics or glass and then raised by 28% (the median by which the solid metals' calculated surface energies exceed their liquids' measured surface tensions), and were 0.76 J/m² too high on average, most of all on nitrides, SiC and diamond, and their differences were worse than predicting none (1.04 against 0.54 J/m²). The dipole is unchecked. Where two metals' barriers were calculated to differ by 0.65 eV or more, the measured difference was typically a third of that, so a ranking of metals is the calculation's, and may not hold in real contacts. The 25 electron barriers that were calculated at 0.6 eV or less, with 1.5 eV or more for holes, were 0.5 eV too low on average. About a fifth of the library was added after this comparison: most of its magnets, ordered alloys and semimetals, every crystal of over 24 atoms, and those with Pr, Nd or a noble gas. Eleven electron barriers with those metals, seven of them Cr's, were then 0.77 eV off, or 0.43 without Cr on BN, which was 2.2 eV too low. Three more were stopped unfinished.", "properties": {"electron barrier": {"bar": "missed, with an error in a change of substrate of 0.63 eV, against a bar of 0.40 and 1.31 for predicting no change", "least_change_taken_as_resolved": "0.65 eV"}, "hole barrier": {"bar": "missed, with an error in a change of substrate of 0.80 eV, against a bar of 0.40 and 1.71 for predicting no change", "least_change_taken_as_resolved": "0.8 eV"}}, "failed": {"a barrier's change between two metals on one substrate": "an error of 0.44 eV, against a bar of 0.40 and 0.38 for predicting no change", "work of separation": "an error in a change of 1.04 J/m², against a bar of 0.45 and 0.54 for predicting no change"}}, "known_limit": "Against measurements of liquid metals on crystals with a gap, this method's works of separation did worse than predicting no change. They are those of ideal, clean faces, and can be many times the measured ones, above all on diamond, SiC and nitrides.", "warnings": ["Nothing tests how far the two crystals would react in time, or whether this interface could be grown. Other faces, endings or oxygen contents can give very different values."], "substrate": {"formula": "La2O3", "space_group": "P-3m1", "lattice_lengths_A": [3.924, 3.924, 6.077], "face": "(0001)", "cells_in_the_ending": 1, "outer_planes_before_relaxing": "O, La at 0.7 Å, O at 2.1 Å", "on_the_relaxed_bare_face": "each element's outermost atom lies at a depth of 0.0 Å for O and 0.6 Å for La", "hse06_gap_eV": 5.27, "r2scan_rvv10_gap_without_spin_orbit_coupling_eV": 4.18, "spin_orbit_coupling_included": true, "bare_ionisation_energy_eV": 6.37, "bare_electron_affinity_eV": 1.09}, "film": {"formula": "PtSn", "space_group": "P6_3/mmc", "lattice_lengths_A": [4.128, 4.128, 5.466], "face": "(10-10)", "cells_in_the_ending": 1, "outer_planes_before_relaxing": "Sn, Pt₂ at 1.2 Å, Sn at 2.4 Å", "on_the_relaxed_bare_face": "each element's outermost atom lies at a depth of 0.0 Å for Sn and 1.0 Å for Pt", "note": "The lattice lengths are the unstrained crystal's, and the bare levels the strained film's.", "bare_work_function_eV": 4.52}, "fit": "4 cells of PtSn(10-10) on 7 of La₂O₃(0001), with [1-21-3] along [1-100], in 93.3 Å² and 169 atoms; the film is strained by +4.5% and −1.1% in the plane and −1.8% along its normal", "values": {"electron_barrier_eV": 2.37, "hole_barrier_eV": 2.9, "work_of_separation_J_per_m2": 0.69, "shortest_distance_across_A": 2.08, "interface_dipole_eV": 1.05}, "standard_errors": {}, "definitions": {"electron_barrier_eV": "The substrate's conduction edge less the Fermi level.", "hole_barrier_eV": "The Fermi level less the substrate's valence edge.", "work_of_separation_J_per_m2": "The energy to part the interface into two relaxed slabs, with the film still strained.", "shortest_distance_across_A": "The shortest distance between an atom of the substrate and one of the film.", "interface_dipole_eV": "How far joining raises the film's levels against the substrate's, from where a common vacuum level puts them."}, "search": ["the learned potential PET-MAD, with D3's dispersion, relaxed 32 placings, and has a work of separation of 0.85 J/m² for this one", "La₂O₃ ends, before relaxing and in one cell of its face, in O, La at 0.7 Å, O at 2.1 Å", "PtSn ends, before relaxing and in one cell of its face, in Sn, Pt₂ at 1.2 Å, Sn at 2.4 Å"], "other_endings": [], "bonding": "shortest distance across 2.08 Å (Sn–O, the film's atom first); contacts within 1.17 times their covalent radii and 0.7 Å of both atoms' shortest: Sn–O 3.2 per nm² at 2.08–2.13 Å, Sn–La 3.2 per nm² at 3.39–3.76 Å, Pt–La 6.4 per nm² at 3.65–3.94 Å", "structure": {"cell_A": [[0.0, 6.797, 0.0], [-13.734, -3.398, 0.0], [0.0, 0.0, 44.8]], "symbols": "O La O La O O La O La O O La O La O O La O La O O La O La O O La O La O O La O La O O La O La O O La O La O O La O La O O La O La O O La O La O O La O La O O La O La O O La O La O O La O La O O La O La O O La O La O O La O La O O La O La O O La O La O Sn Pt Pt Sn Sn Pt Pt Sn Sn Pt Pt Sn Sn Pt Pt Sn Sn Pt Pt Sn Sn Pt Pt Sn Sn Pt Pt Sn Sn Pt Pt Sn Sn Pt Pt Sn Sn Pt Pt Sn Sn Pt Pt Sn Sn Pt Pt Sn Sn Pt Pt Sn Sn Pt Pt Sn Sn Pt Pt Sn Sn Pt Pt Sn", "substrate_atoms": 105, "positions_from_the_learned_potential_A": [[-11.77, 2.26, 6.96], [-9.81, 1.13, 7.58], [-11.77, 0.01, 9.12], [-11.78, 2.26, 10.61], [-9.81, 1.13, 11.29], [-11.77, 2.27, 13.05], [-9.81, 1.13, 13.71], [-11.77, 0.0, 15.2], [-11.77, 2.27, 16.69], [-9.81, 1.13, 17.35], [-11.72, 2.32, 19.19], [-9.86, 1.2, 19.9], [-12.35, 0.42, 21.55], [-11.8, 2.11, 23.05], [-9.81, 0.86, 22.67], [-7.85, 2.26, 6.96], [-5.89, 1.13, 7.58], [-7.85, 0.01, 9.12], [-7.85, 2.26, 10.61], [-5.88, 1.13, 11.29], [-7.85, 2.27, 13.05], [-5.89, 1.13, 13.71], [-7.85, 0.0, 15.2], [-7.85, 2.27, 16.69], [-5.89, 1.13, 17.35], [-7.87, 2.14, 19.13], [-5.81, 1.07, 19.77], [-7.42, -0.5, 21.78], [-7.72, 1.86, 22.83], [-5.42, 0.91, 23.73], [-9.81, -1.14, 6.96], [-7.85, 4.53, 7.58], [-9.81, 3.4, 9.12], [-9.81, -1.13, 10.61], [-7.85, 4.53, 11.29], [-9.81, -1.13, 13.05], [-7.85, 4.53, 13.71], [-9.81, 3.4, 15.2], [-9.81, -1.13, 16.69], [-7.85, 4.53, 17.35], [-9.83, -1.11, 19.44], [-7.81, 4.4, 19.87], [-9.36, 3.35, 21.38], [-9.66, -1.47, 22.83], [-7.83, 4.05, 23.79], [-3.93, 2.26, 6.96], [-1.96, 1.13, 7.58], [-3.92, 0.01, 9.12], [-3.93, 2.26, 10.61], [-1.96, 1.13, 11.29], [-3.92, 2.27, 13.05], [-1.96, 1.13, 13.71], [-3.92, 0.0, 15.2], [-3.92, 2.27, 16.69], [-1.96, 1.13, 17.35], [-3.96, 2.37, 19.12], [-1.91, 1.2, 19.71], [-3.75, 0.38, 21.13], [-3.84, 2.29, 22.53], [-1.99, 1.24, 23.42], [-5.89, -1.14, 6.96], [-3.93, 4.53, 7.58], [-5.88, 3.4, 9.12], [-5.89, -1.13, 10.61], [-3.92, 4.53, 11.29], [-5.89, -1.13, 13.05], [-3.92, 4.53, 13.71], [-5.89, 3.4, 15.2], [-5.89, -1.13, 16.69], [-3.92, 4.53, 17.35], [-5.88, -1.2, 19.14], [-3.92, 4.58, 19.79], [-6.14, 2.86, 21.43], [-5.9, -1.38, 23.33], [-4.05, 4.62, 22.4], [-0.0, 2.26, 6.96], [-11.78, -2.27, 7.58], [-13.73, -3.39, 9.12], [-0.0, 2.26, 10.61], [-11.77, -2.26, 11.29], [-0.0, 2.27, 13.05], [-11.77, -2.27, 13.71], [0.0, 0.0, 15.2], [-0.0, 2.27, 16.69], [-11.77, -2.27, 17.35], [-13.63, -1.12, 19.1], [-11.85, -2.28, 19.93], [-0.31, -0.06, 21.15], [-0.07, 2.42, 22.92], [-11.8, -2.37, 22.55], [-1.96, 5.66, 6.96], [-0.0, 4.53, 7.58], [-1.96, 3.4, 9.12], [-1.96, 5.66, 10.61], [-13.73, 1.13, 11.29], [-1.96, 5.66, 13.05], [-0.0, 4.53, 13.71], [-1.96, 3.4, 15.2], [-1.96, 5.66, 16.69], [-0.0, 4.53, 17.35], [-2.05, 5.67, 19.09], [-0.05, 4.57, 19.8], [-1.74, 3.32, 21.31], [-2.07, 5.9, 22.55], [-0.33, 4.84, 23.73], [-7.91, 0.26, 37.84], [-10.5, 0.47, 36.87], [-8.75, 2.61, 36.88], [-9.62, -1.86, 35.83], [-9.62, 1.54, 34.55], [-8.77, -0.8, 33.45], [-7.05, 1.32, 33.45], [-7.9, 3.66, 32.34], [-7.9, 0.26, 31.08], [-10.48, 0.48, 30.0], [-8.76, 2.6, 29.96], [-9.64, -1.86, 28.89], [-9.68, 1.54, 27.62], [-8.82, -0.74, 26.54], [-7.13, 1.31, 26.58], [-7.94, 3.7, 25.83], [-1.04, 1.96, 37.84], [-3.63, 2.16, 36.87], [-1.88, 4.31, 36.88], [-2.76, -0.16, 35.83], [-2.75, 3.24, 34.55], [-1.9, 0.9, 33.45], [-0.18, 3.02, 33.45], [-1.04, 5.36, 32.34], [-1.04, 1.96, 31.08], [-3.61, 2.17, 29.95], [-1.91, 4.3, 29.94], [-2.75, -0.16, 28.81], [-2.77, 3.22, 27.55], [-1.88, 0.88, 26.46], [-0.16, 2.95, 26.63], [-0.94, 5.27, 25.69], [-11.34, 2.81, 37.84], [-0.2, 6.41, 36.87], [-12.18, -1.64, 36.88], [-13.06, 0.69, 35.83], [-13.05, -2.71, 34.55], [-12.2, 1.75, 33.45], [-10.48, 3.87, 33.45], [-11.34, -0.59, 32.34], [-11.34, 2.81, 31.08], [-0.19, 6.42, 29.98], [-12.2, -1.66, 29.99], [-13.05, 0.68, 28.93], [-13.05, -2.73, 27.61], [-12.16, 1.76, 26.58], [-10.52, 3.87, 26.49], [-11.39, -0.57, 25.58], [-4.47, 4.51, 37.84], [-7.06, 4.71, 36.87], [-5.31, 0.06, 36.88], [-6.19, 2.39, 35.83], [-6.19, -1.01, 34.55], [-5.33, 3.45, 33.45], [-3.61, 5.57, 33.45], [-4.47, 1.11, 32.34], [-4.47, 4.51, 31.08], [-7.05, 4.73, 29.96], [-5.32, 0.04, 29.96], [-6.17, 2.4, 28.89], [-6.16, -1.0, 27.59], [-5.32, 3.48, 26.48], [-3.6, 5.52, 26.34], [-4.6, 1.08, 25.67]], "relaxed_positions_A": [[-11.77, 2.26, 6.96], [-9.81, 1.13, 7.58], [-11.77, 0.01, 9.12], [-11.78, 2.26, 10.61], [-9.81, 1.13, 11.29], [-11.77, 2.27, 13.05], [-9.81, 1.13, 13.71], [-11.77, 0.0, 15.2], [-11.77, 2.27, 16.69], [-9.81, 1.13, 17.35], [-11.73, 2.32, 19.19], [-9.85, 1.2, 19.9], [-12.27, 0.33, 21.49], [-11.79, 2.11, 23.02], [-9.79, 0.91, 22.74], [-7.85, 2.26, 6.96], [-5.89, 1.13, 7.58], [-7.85, 0.01, 9.12], [-7.85, 2.26, 10.61], [-5.88, 1.13, 11.29], [-7.85, 2.27, 13.05], [-5.89, 1.13, 13.71], [-7.85, 0.0, 15.2], [-7.85, 2.27, 16.69], [-5.89, 1.13, 17.35], [-7.87, 2.15, 19.14], [-5.82, 1.08, 19.78], [-7.44, -0.38, 21.69], [-7.73, 1.94, 22.81], [-5.48, 0.96, 23.73], [-9.81, -1.14, 6.96], [-7.85, 4.53, 7.58], [-9.81, 3.4, 9.12], [-9.81, -1.13, 10.61], [-7.85, 4.53, 11.29], [-9.81, -1.13, 13.05], [-7.85, 4.53, 13.71], [-9.81, 3.4, 15.2], [-9.81, -1.13, 16.69], [-7.85, 4.53, 17.35], [-9.83, -1.09, 19.44], [-7.81, 4.42, 19.86], [-9.4, 3.37, 21.37], [-9.7, -1.41, 22.82], [-7.85, 4.13, 23.81], [-3.93, 2.26, 6.96], [-1.96, 1.13, 7.58], [-3.92, 0.01, 9.12], [-3.93, 2.26, 10.61], [-1.96, 1.13, 11.29], [-3.92, 2.27, 13.05], [-1.96, 1.13, 13.71], [-3.92, 0.0, 15.2], [-3.92, 2.27, 16.69], [-1.96, 1.13, 17.35], [-3.95, 2.35, 19.13], [-1.92, 1.18, 19.73], [-3.79, 0.33, 21.15], [-3.82, 2.29, 22.57], [-1.98, 1.21, 23.39], [-5.89, -1.14, 6.96], [-3.93, 4.53, 7.58], [-5.88, 3.4, 9.12], [-5.89, -1.13, 10.61], [-3.92, 4.53, 11.29], [-5.89, -1.13, 13.05], [-3.92, 4.53, 13.71], [-5.89, 3.4, 15.2], [-5.89, -1.13, 16.69], [-3.92, 4.53, 17.35], [-5.87, -1.19, 19.14], [-3.92, 4.58, 19.81], [-6.13, 3.0, 21.41], [-5.91, -1.32, 23.22], [-4.0, 4.61, 22.49], [-0.0, 2.26, 6.96], [-11.78, -2.27, 7.58], [-13.73, -3.39, 9.12], [-0.0, 2.26, 10.61], [-11.77, -2.26, 11.29], [0.0, 2.27, 13.05], [-11.77, -2.27, 13.71], [0.0, 0.0, 15.2], [0.0, 2.27, 16.69], [-11.77, -2.27, 17.35], [-13.65, -1.13, 19.09], [-11.84, -2.28, 19.93], [-0.25, -0.04, 21.18], [-0.05, 2.36, 22.89], [-11.79, -2.39, 22.61], [-1.96, 5.66, 6.96], [-0.0, 4.53, 7.58], [-1.96, 3.4, 9.12], [-1.96, 5.66, 10.61], [-13.73, 1.13, 11.29], [-1.96, 5.66, 13.05], [0.0, 4.53, 13.71], [-1.96, 3.4, 15.2], [-1.96, 5.66, 16.69], [0.0, 4.53, 17.35], [-2.03, 5.66, 19.12], [-0.03, 4.55, 19.8], [-1.74, 3.31, 21.28], [-2.04, 5.87, 22.56], [-0.31, 4.77, 23.74], [-7.93, 0.25, 37.86], [-10.52, 0.45, 36.89], [-8.77, 2.6, 36.89], [-9.65, -1.87, 35.84], [-9.65, 1.53, 34.56], [-8.79, -0.81, 33.46], [-7.07, 1.31, 33.46], [-7.93, 3.65, 32.36], [-7.93, 0.25, 31.09], [-10.5, 0.47, 30.02], [-8.77, 2.58, 29.96], [-9.68, -1.88, 28.93], [-9.7, 1.54, 27.61], [-8.84, -0.76, 26.61], [-7.16, 1.32, 26.62], [-7.95, 3.71, 25.84], [-1.06, 1.95, 37.86], [-3.66, 2.15, 36.89], [-1.91, 4.29, 36.89], [-2.78, -0.17, 35.84], [-2.78, 3.22, 34.56], [-1.93, 0.89, 33.46], [-0.21, 3.01, 33.46], [-1.06, 5.35, 32.36], [-1.06, 1.95, 31.09], [-3.63, 2.16, 29.95], [-1.93, 4.29, 29.94], [-2.78, -0.18, 28.82], [-2.79, 3.19, 27.52], [-1.91, 0.86, 26.47], [-0.19, 2.95, 26.7], [-0.96, 5.24, 25.71], [-11.37, 2.8, 37.86], [-0.22, 6.4, 36.89], [-12.21, -1.65, 36.89], [-13.08, 0.68, 35.84], [-13.08, -2.72, 34.56], [-12.23, 1.74, 33.46], [-10.51, 3.86, 33.46], [-11.36, -0.6, 32.36], [-11.36, 2.8, 31.09], [-0.21, 6.42, 29.98], [-12.24, -1.67, 30.01], [-13.07, 0.68, 28.98], [-13.09, -2.75, 27.6], [-12.19, 1.75, 26.63], [-10.55, 3.86, 26.52], [-11.41, -0.57, 25.63], [-4.5, 4.5, 37.86], [-7.09, 4.7, 36.89], [-5.34, 0.05, 36.89], [-6.22, 2.37, 35.84], [-6.21, -1.02, 34.56], [-5.36, 3.44, 33.46], [-3.64, 5.56, 33.46], [-4.5, 1.1, 32.36], [-4.5, 4.5, 31.09], [-7.07, 4.73, 29.97], [-5.34, 0.03, 29.97], [-6.19, 2.39, 28.93], [-6.19, -1.01, 27.56], [-5.34, 3.45, 26.51], [-3.63, 5.51, 26.36], [-4.65, 1.05, 25.69]], "largest_force_eV_per_A": 0.04}, "run_times": ["structure search with the learned potential PET-MAD and D3 (169 atoms): 222 s on 16 vCPUs (AMD EPYC).", "r²SCAN+rVV10 potentials and edges of a bulk crystal in our DFT code (5 atoms): 6 s on 16 vCPUs (AMD EPYC).", "HSE06 band edges of a bulk crystal in our DFT code (5 atoms): 7 s on 16 vCPUs (AMD EPYC).", "r²SCAN+rVV10 relaxation of a slab in our DFT code, 3 runs (64 to 169 atoms): 54 to 1,894 s each on 16 vCPUs (AMD EPYC, Intel Xeon).", "r²SCAN+rVV10 single point of a slab in our DFT code, 3 runs (64 to 169 atoms): 66 to 742 s each on 16 vCPUs (Intel Xeon)."]}